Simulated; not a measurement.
{"formula": "Sr2AgAu3", "space_group": "Cm", "property": "plasma frequency and Fermi velocity", "method": {"name": "r²SCAN", "program": "The DFT code and BoltzTraP2 26.3.1", "known_error": "In our tests on 28 metals, its plasma frequencies missed the measured ones by 13% in the median and were mostly too high, most of all in the magnets Fe and FeSn, at 1.7 and 2.6 times the measured."}, "notes": ["BoltzTraP2 interpolated the bands from 1020 irreducible k-points. The sums over the Fermi surface are at 300 K, without spin–orbit coupling. The plasma frequency is Drude's, unscreened. All electrons are taken to have one mean free path λ, which isn't calculated. Correlations that make electrons heavier are left out."], "caution": "The crystal's structure or ground state is in some doubt; see the notes after the results.", "structure": {"cell": {"a": 11.151, "b": 4.762, "c": 7.575, "beta": 132.24}, "sites": [["Sr", "2a", 0, 0, 0], ["Sr", "2a", 0.0789, 0, 0.5811], ["Ag", "2a", 0.374, 0, 0.1838], ["Au", "2a", 0.3752, 0, 0.5826], ["Au", "2a", 0.6966, 0, 0.4047], ["Au", "2a", 0.7052, 0, 0.9969]], "relaxed_in": "r²SCAN", "starting_structure": "a guess, made by putting other elements into another crystal's structure, and relaxing or resizing it with learned potentials"}, "values": {"plasma_frequency_eV": 4.34, "rms_fermi_velocity_1e5_m_per_s": 7.91, "resistivity_times_mean_free_path_1e-16_ohm_m2": 21.5, "lowest_plasma_frequency_eV": 3.78, "highest_plasma_frequency_eV": 4.83, "resistivity_times_mean_free_path_along_best_axis_1e-16_ohm_m2": 17.2, "resistivity_times_mean_free_path_along_worst_axis_1e-16_ohm_m2": 28.1}, "ground_state": {"method": "r²SCAN", "program": "dft", "energy_above_hull_meV_per_atom": 0, "magnetic_order": "none"}, "notes_on_the_results": {"notes": ["The plasma frequency is 4.83 eV along b, 4.33 at 12° from the normal to the bc plane and 3.78 at 12° from c, with a root mean square of 4.34. On their own k-mesh, these sums have 0.29 states per eV and atom at the Fermi level.", "The resistivity times λ is 17.2 × 10⁻¹⁶ Ω m² along b, 21.8 at 9° from the normal to the bc plane and 28.1 at 9° from c, with a harmonic mean of 21.5.", "The remaining notes are on the crystal's structure and ground state.", "Learned potentials relaxed some other structures of this formula and put them higher, and DFT didn't calculate them, so one may still be lower."]}, "run_times": {"this_property": ["r²SCAN single point with band energies (6 atoms, 320 k-points, bands at 139 k-points): 39 s on 4 vCPUs (AMD EPYC).", "r²SCAN single point with band energies, 4 runs (6 atoms, 320 k-points): from 15 s (bands at 384 k-points) to 27 s (bands at 1,020 k-points) on 16 vCPUs (AMD EPYC), summing to 84 s.", "BoltzTraP2, band interpolation and Boltzmann transport, 3 runs (6 atoms, 4 bands): from 7 s (139 irreducible k-points) to 8 s (1,020 irreducible k-points) on 4 vCPUs (AMD EPYC), summing to 23 s.", "Together these used 27 vCPU-minutes."]}}